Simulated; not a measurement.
{"material": "P6₃/mmc Ru(10-11) on Pnnm CaCl₂(010)", "family": "metals on semiconductors and insulators", "design": {"substrate": "CaCl2", "film": "Ru", "fit": 1}, "method": "One abrupt interface between two stoichiometric slabs in vacuum, at 0 K, with the film strained to the substrate. Indices are on the axes of each space group's standard setting. Each crystal was relaxed beforehand in r²SCAN+rVV10 in VASP. The learned potential PET-MAD ranked its faces and endings, and with D3 chose the arrangement, and but for magnetic metals and some other magnets set the film's thinning and inner displacements and each slab's far face, which DFT holds as they are. r²SCAN+rVV10 in our DFT code (PAW, 480 eV, dipole correction) relaxed up to 6 Å on each side of the interface, and the same atoms of each slab alone, for up to three pairs of endings. The values are those of the pair with the highest work of separation less the cost of its two cuts, which is the potential's less what the bare slabs gain in DFT. Band edges are those of the unstrained bulk crystals in HSE06, plus any spin–orbit shift from r²SCAN in VASP, lined up by the atoms' potentials in each slab's middle, and followed to the interface along any field there.", "check_against_measurements": {"summary": "The barriers were compared with published measurements on 249 pairs, whatever face was measured and with a pair's two barriers related by its measured gap, and were 0.45 eV off for electrons and 0.53 for holes (root mean square), with the largest misses on wide gaps. Their differences between two substrates under one metal beat predicting none, though for electrons only narrowly without the gaps of over 5 eV, but those between two metals on one substrate didn't: they were 0.44 eV off against 0.38, though 70% of those measured at 0.2 eV or more had the right sign. The works were compared with those of 62 pairs, mostly from liquid drops on ceramics or glass and then raised by 28% (the median by which the solid metals' calculated surface energies exceed their liquids' measured surface tensions), and were 0.76 J/m² too high on average, most of all on nitrides, SiC and diamond, and their differences were worse than predicting none (1.04 against 0.54 J/m²). The dipole is unchecked. Where two metals' barriers were calculated to differ by 0.65 eV or more, the measured difference was typically a third of that, so a ranking of metals is the calculation's, and may not hold in real contacts. The 25 electron barriers that were calculated at 0.6 eV or less, with 1.5 eV or more for holes, were 0.5 eV too low on average. About a fifth of the library was added after this comparison: most of its magnets, ordered alloys and semimetals, every crystal of over 24 atoms, and those with Pr, Nd or a noble gas. Eleven electron barriers with those metals, seven of them Cr's, were then 0.77 eV off, or 0.43 without Cr on BN, which was 2.2 eV too low. Three more were stopped unfinished.", "properties": {"electron barrier": {"bar": "missed, with an error in a change of substrate of 0.63 eV, against a bar of 0.40 and 1.31 for predicting no change", "least_change_taken_as_resolved": "0.65 eV"}, "hole barrier": {"bar": "missed, with an error in a change of substrate of 0.80 eV, against a bar of 0.40 and 1.71 for predicting no change", "least_change_taken_as_resolved": "0.8 eV"}}, "failed": {"a barrier's change between two metals on one substrate": "an error of 0.44 eV, against a bar of 0.40 and 0.38 for predicting no change", "work of separation": "an error in a change of 1.04 J/m², against a bar of 0.45 and 0.54 for predicting no change"}}, "known_limit": "Against measurements of liquid metals on crystals with a gap, this method's works of separation did worse than predicting no change. They are those of ideal, clean faces, and can be many times the measured ones, above all on diamond, SiC and nitrides.", "warnings": ["Nothing tests how far the two crystals would react in time, or whether this interface could be grown. Other faces, endings or oxygen contents can give very different values."], "substrate": {"formula": "CaCl2", "space_group": "Pnnm", "lattice_lengths_A": [6.204, 6.471, 4.142], "face": "(010)", "cells_in_the_ending": 1, "outer_planes_before_relaxing": "Cl, Ca at 1.1 Å, Cl at 2.2 Å", "on_the_relaxed_bare_face": "each element's outermost atom lies at a depth of 0.0 Å for Cl and 1.3 Å for Ca", "hse06_gap_eV": 7.04, "r2scan_rvv10_gap_without_spin_orbit_coupling_eV": 6.0, "spin_orbit_coupling_included": false, "bare_ionisation_energy_eV": 8.98, "bare_electron_affinity_eV": 1.93}, "film": {"formula": "Ru", "space_group": "P6_3/mmc", "lattice_lengths_A": [2.699, 2.699, 4.267], "face": "(10-11)", "cells_in_the_ending": 1, "outer_planes_before_relaxing": "Ru, Ru at 0.3 Å, Ru at 2.1 Å, Ru at 2.4 Å", "note": "The lattice lengths are the unstrained crystal's, and the bare levels the strained film's.", "bare_work_function_eV": 5.07}, "fit": "4 cells of Ru(10-11) on 2 of CaCl₂(010), with [01-1-1] along [100], in 51.4 Å² and 84 atoms; the film is strained by +2.5% and −4.5% in the plane and +0.9% along its normal", "values": {"electron_barrier_eV": 3.26, "hole_barrier_eV": 3.78, "work_of_separation_J_per_m2": 0.72, "shortest_distance_across_A": 2.46, "interface_dipole_eV": -0.13}, "standard_errors": {}, "definitions": {"electron_barrier_eV": "The substrate's conduction edge less the Fermi level.", "hole_barrier_eV": "The Fermi level less the substrate's valence edge.", "work_of_separation_J_per_m2": "The energy to part the interface into two relaxed slabs, with the film still strained.", "shortest_distance_across_A": "The shortest distance between an atom of the substrate and one of the film.", "interface_dipole_eV": "How far joining raises the film's levels against the substrate's, from where a common vacuum level puts them."}, "search": ["the learned potential PET-MAD, with D3's dispersion, relaxed 32 placings, and has a work of separation of 0.81 J/m² for this one", "CaCl₂ ends, before relaxing and in one cell of its face, in Cl, Ca at 1.1 Å, Cl at 2.2 Å", "Ru ends, before relaxing and in one cell of its face, in Ru, Ru at 0.3 Å, Ru at 2.1 Å, Ru at 2.4 Å"], "other_endings": [], "bonding": "shortest distance across 2.46 Å (Ru–Cl, the film's atom first); contacts within 1.17 times their covalent radii and 0.7 Å of both atoms' shortest: Ru–Cl 5.8 per nm² at 2.46–2.67 Å, Ru–Ca 7.8 per nm² at 3.12–3.59 Å", "structure": {"cell_A": [[0.0, 6.204, 0.0], [-8.285, 0.0, 0.0], [0.0, 0.0, 44.8]], "symbols": "Cl Ca Cl Cl Ca Cl Cl Ca Cl Cl Ca Cl Cl Ca Cl Cl Ca Cl Cl Ca Cl Cl Ca Cl Cl Ca Cl Cl Ca Cl Cl Ca Cl Cl Ca Cl Ru Ru Ru Ru Ru Ru Ru Ru Ru Ru Ru Ru Ru Ru Ru Ru Ru Ru Ru Ru Ru Ru Ru Ru Ru Ru Ru Ru Ru Ru Ru Ru Ru Ru Ru Ru Ru Ru Ru Ru Ru Ru Ru Ru Ru Ru Ru Ru", "substrate_atoms": 36, "positions_from_the_learned_potential_A": [[-4.14, 4.19, 7.08], [-2.07, 3.15, 8.37], [-4.14, 1.54, 9.33], [-2.07, 4.71, 10.57], [-4.14, 0.0, 11.56], [-2.07, 1.42, 12.64], [-4.14, 4.52, 13.71], [-2.07, 3.1, 14.79], [-4.14, 1.68, 15.87], [-2.07, 4.78, 16.95], [-4.14, 0.0, 18.03], [-2.07, 1.42, 19.11], [-4.14, 4.52, 20.18], [-2.06, 3.12, 21.24], [-4.1, 1.57, 22.17], [-2.0, 4.74, 23.5], [-4.22, 6.1, 24.35], [-2.26, 1.6, 25.29], [-8.28, 4.19, 7.08], [-6.21, 3.15, 8.37], [-8.28, 1.54, 9.33], [-6.21, 4.71, 10.57], [-8.28, 0.0, 11.56], [-6.21, 1.42, 12.64], [0.0, 4.52, 13.71], [-6.21, 3.1, 14.79], [0.0, 1.68, 15.87], [-6.21, 4.78, 16.95], [0.0, 0.0, 18.03], [-6.21, 1.42, 19.11], [0.0, 4.52, 20.18], [-6.22, 3.06, 21.25], [-0.04, 1.65, 22.3], [-6.36, 4.88, 23.31], [-8.27, 0.13, 24.58], [-6.05, 1.96, 24.97], [-5.18, 5.99, 37.72], [-4.81, 2.36, 37.46], [-2.78, 2.78, 35.74], [-4.46, 0.7, 35.46], [-4.55, 2.64, 33.68], [-6.22, 0.57, 33.36], [-4.23, 0.96, 31.63], [-3.83, 3.53, 31.31], [-5.98, 0.83, 29.56], [-3.55, 1.84, 29.22], [-3.58, 3.86, 27.55], [-5.29, 1.75, 27.26], [-7.25, 1.34, 37.72], [-6.88, 3.91, 37.46], [-4.85, 4.33, 35.74], [-6.54, 2.25, 35.46], [-6.62, 4.2, 33.68], [-0.01, 2.12, 33.36], [-6.3, 2.52, 31.64], [-5.9, 5.09, 31.33], [-8.07, 2.38, 29.54], [-5.6, 3.4, 29.24], [-5.64, 5.39, 27.54], [-7.33, 3.34, 27.26], [-1.03, 2.89, 37.72], [-0.66, 5.46, 37.46], [-6.92, 5.88, 35.74], [-0.32, 3.8, 35.46], [-0.4, 5.75, 33.68], [-2.08, 3.67, 33.36], [-0.09, 4.07, 31.64], [-7.98, 0.44, 31.32], [-1.86, 3.91, 29.56], [-7.67, 4.93, 29.26], [-7.73, 0.69, 27.59], [-1.14, 4.85, 27.31], [-3.11, 4.44, 37.72], [-2.74, 0.81, 37.46], [-0.71, 1.23, 35.74], [-2.39, 5.35, 35.46], [-2.47, 1.09, 33.68], [-4.15, 5.22, 33.36], [-2.16, 5.62, 31.64], [-1.75, 1.99, 31.33], [-3.92, 5.48, 29.54], [-1.45, 0.31, 29.26], [-1.48, 2.3, 27.52], [-3.18, 0.18, 27.23]], "relaxed_positions_A": [[-4.14, 4.19, 7.08], [-2.07, 3.15, 8.37], [-4.14, 1.54, 9.33], [-2.07, 4.71, 10.57], [-4.14, 0.0, 11.56], [-2.07, 1.42, 12.64], [-4.14, 4.52, 13.71], [-2.07, 3.1, 14.79], [-4.14, 1.68, 15.87], [-2.07, 4.78, 16.95], [-4.14, 0.0, 18.03], [-2.07, 1.42, 19.11], [-4.14, 4.52, 20.18], [-2.06, 3.12, 21.25], [-4.11, 1.58, 22.16], [-2.01, 4.75, 23.49], [-4.23, 6.1, 24.34], [-2.26, 1.63, 25.24], [-8.28, 4.19, 7.08], [-6.21, 3.15, 8.37], [-8.28, 1.54, 9.33], [-6.21, 4.71, 10.57], [-8.28, 0.0, 11.56], [-6.21, 1.42, 12.64], [0.0, 4.52, 13.71], [-6.21, 3.1, 14.79], [0.0, 1.68, 15.87], [-6.21, 4.78, 16.95], [0.0, 0.0, 18.03], [-6.21, 1.42, 19.11], [0.0, 4.52, 20.18], [-6.22, 3.07, 21.25], [-0.03, 1.64, 22.27], [-6.37, 4.85, 23.34], [-8.3, 0.15, 24.56], [-6.08, 1.89, 24.96], [-5.16, 6.0, 37.73], [-4.79, 2.37, 37.47], [-2.76, 2.79, 35.76], [-4.44, 0.71, 35.48], [-4.53, 2.65, 33.7], [-6.2, 0.57, 33.38], [-4.23, 0.97, 31.65], [-3.82, 3.54, 31.33], [-5.97, 0.83, 29.57], [-3.53, 1.85, 29.25], [-3.58, 3.84, 27.58], [-5.28, 1.75, 27.28], [-7.23, 1.35, 37.73], [-6.86, 3.92, 37.47], [-4.83, 4.34, 35.76], [-6.52, 2.26, 35.48], [-6.6, 4.2, 33.7], [0.01, 2.13, 33.38], [-6.29, 2.52, 31.66], [-5.89, 5.09, 31.34], [-8.06, 2.39, 29.56], [-5.59, 3.4, 29.25], [-5.63, 5.38, 27.57], [-7.34, 3.33, 27.29], [-1.01, 2.9, 37.73], [-0.64, 5.47, 37.47], [-6.9, 5.89, 35.76], [-0.3, 3.81, 35.48], [-0.38, 5.75, 33.7], [-2.06, 3.68, 33.38], [-0.08, 4.07, 31.66], [-7.96, 0.45, 31.34], [-1.85, 3.92, 29.57], [-7.67, 4.94, 29.27], [-7.73, 0.67, 27.62], [-1.15, 4.83, 27.32], [-3.09, 4.45, 37.73], [-2.72, 0.82, 37.47], [-0.69, 1.24, 35.76], [-2.37, 5.36, 35.48], [-2.45, 1.1, 33.7], [-4.13, 5.23, 33.38], [-2.16, 5.62, 31.66], [-1.73, 2.0, 31.34], [-3.9, 5.49, 29.55], [-1.43, 0.32, 29.27], [-1.49, 2.28, 27.53], [-3.19, 0.17, 27.27]], "largest_force_eV_per_A": 0.028}, "run_times": ["structure search with the learned potential PET-MAD and D3 (84 atoms): 107 s on 16 vCPUs (AMD EPYC).", "r²SCAN+rVV10 potentials and edges of a bulk crystal in our DFT code (6 atoms): 4 s on 16 vCPUs (AMD EPYC).", "HSE06 band edges of a bulk crystal in our DFT code (6 atoms): 8 s on 16 vCPUs (AMD EPYC).", "r²SCAN+rVV10 relaxation of a slab in our DFT code, 3 runs (36 to 84 atoms): 17 to 243 s each on 16 vCPUs (AMD EPYC, Intel Xeon).", "r²SCAN+rVV10 single point of a slab in our DFT code, 3 runs (36 to 84 atoms): 26 to 201 s each on 16 vCPUs (AMD EPYC)."]}